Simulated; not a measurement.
{"material": "R-3m LaCuO₂(01-12) on C2/m Ga₂O₃(100)", "family": "junctions of semiconductors and insulators", "design": {"substrate": "Ga2O3", "film": "LaCuO2", "fit": 1}, "method": "One abrupt interface between two stoichiometric slabs in vacuum, at 0 K, with the film strained to the substrate. Indices are on the axes of each space group's standard setting. Each crystal was relaxed beforehand in r²SCAN+rVV10 in VASP. The learned potential PET-MAD ranked its faces and endings, and with D3 chose the arrangement, and but for magnetic metals and some other magnets set the film's thinning and inner displacements and each slab's far face, which DFT holds as they are. r²SCAN+rVV10 in our DFT code (PAW, 480 eV, dipole correction) relaxed up to 6 Å on each side of the interface, and the same atoms of each slab alone, for up to three pairs of endings. The values are those of the pair with the highest work of separation less the cost of its two cuts, which is the potential's less what the bare slabs gain in DFT. Band edges are those of the unstrained bulk crystals in HSE06, plus any spin–orbit shift from r²SCAN in VASP, lined up by the atoms' potentials in each slab's middle, and followed to the interface along any field there.", "check_against_measurements": {"summary": "The valence offsets were compared with published measurements on 103 pairs, whatever face was measured, and the conduction offsets on 40, many of them derived from measured gaps. They were 0.91 and 0.93 eV off (root mean square). Half of the valence offsets were within 0.38 eV, but 19 missed by over 1 eV, and the worst by 3.9 eV. Sorted afterwards, those with a face that is said to be made neutral by a partly filled plane, or with a warning of a field, did no better than predicting no change, and those with a gap of over 6 eV were about 1.2 eV off. The work and the dipole are unchecked. About a fifth of the library was added after this comparison: most of its magnets, ordered alloys and semimetals, every crystal of over 24 atoms, and those with Pr, Nd or a noble gas.", "properties": {"valence offset": {"bar": "missed, with a mean error in a change of 0.92 eV, against a bar of 0.35 and 1.76 for predicting no change", "least_change_taken_as_resolved": "0.95 eV"}, "conduction offset": {"bar": "missed, with a mean error in a change of 0.70 eV, against a bar of 0.35 and 1.42 for predicting no change", "least_change_taken_as_resolved": "0.95 eV"}}}, "known_limit": "Our DFT code often warns that a k-mesh, which is shifted off Γ, lacks the crystal's symmetry. For 107 bulk crystals with that warning, the HSE06 gaps were within 0.1 eV of VASP's. Its effect on the slabs is untested.", "warnings": ["Nothing tests how far the two crystals would react in time, or whether this interface could be grown. Other faces, endings or oxygen contents can give very different values."], "substrate": {"formula": "Ga2O3", "space_group": "C2/m", "lattice_lengths_A": [12.235, 3.04, 5.807], "face": "(100)", "cells_in_the_ending": 1, "outer_planes_before_relaxing": "GaO₂, Ga at 1.0 Å, O₂ at 2.1 Å", "on_the_relaxed_bare_face": "each element's outermost atom lies at a depth of 0.0 Å for O and 0.3 Å for Ga", "hse06_gap_eV": 4.17, "r2scan_rvv10_gap_without_spin_orbit_coupling_eV": 2.97, "spin_orbit_coupling_included": true, "bare_ionisation_energy_eV": 8.13, "bare_electron_affinity_eV": 3.97}, "film": {"formula": "LaCuO2", "space_group": "R-3m", "lattice_lengths_A": [3.832, 3.832, 16.906], "face": "(01-12)", "cells_in_the_ending": 1, "outer_planes_before_relaxing": "O, LaCu at 0.7 Å, O at 1.3 Å", "on_the_relaxed_bare_face": "each element's outermost atom lies at a depth of 0.0 Å for O, 0.5 Å for La and 0.6 Å for Cu", "note": "The lattice lengths are the unstrained crystal's, and the bare levels the strained film's.", "hse06_gap_eV": 3.82, "r2scan_rvv10_gap_without_spin_orbit_coupling_eV": 2.72, "spin_orbit_coupling_included": true, "bare_ionisation_energy_eV": 5.27, "bare_electron_affinity_eV": 1.45}, "fit": "3 cells of LaCuO₂(01-12) on 4 of Ga₂O₃(100), with [01-1-1] along [010], in 70.6 Å² and 232 atoms; the film is strained by +1.0% and +0.4% in the plane and −0.7% along its normal", "values": {"valence_offset_eV": 1.68, "conduction_offset_eV": 1.33, "work_of_separation_J_per_m2": 0.88, "shortest_distance_across_A": 1.98, "interface_dipole_eV": -1.18, "alignment": "staggered (type II), with the lower conduction edge in Ga₂O₃ and the higher valence edge in LaCuO₂"}, "standard_errors": {}, "definitions": {"valence_offset_eV": "The film's valence edge less the substrate's.", "conduction_offset_eV": "The film's conduction edge less the substrate's.", "work_of_separation_J_per_m2": "The energy to part the interface into two relaxed slabs, with the film still strained.", "shortest_distance_across_A": "The shortest distance between an atom of the substrate and one of the film.", "interface_dipole_eV": "How far joining raises the film's levels against the substrate's, from where a common vacuum level puts them."}, "search": ["the learned potential PET-MAD, with D3's dispersion, relaxed 32 placings, and has a work of separation of 0.90 J/m² for this one", "Ga₂O₃ ends, before relaxing and in one cell of its face, in GaO₂, Ga at 1.0 Å, O₂ at 2.1 Å", "LaCuO₂ ends, before relaxing and in one cell of its face, in O, LaCu at 0.7 Å, O at 1.3 Å"], "other_endings": [], "bonding": "shortest distance across 1.98 Å (O–Ga, the film's atom first); contacts within 1.17 times their covalent radii and 0.7 Å of both atoms' shortest: O–Ga 2.8 per nm² at 1.98 Å, La–O 5.7 per nm² at 2.61–2.93 Å, La–Ga 1.4 per nm² at 3.52 Å", "structure": {"cell_A": [[6.079, 0.0, 0.0], [0.0, 11.614, 0.0], [0.0, 0.0, 53.76]], "symbols": "O O Ga Ga O O Ga Ga O O O O Ga Ga O O Ga Ga O O O O Ga Ga O O Ga Ga O O O O Ga Ga O O Ga Ga O O O O Ga Ga O O Ga Ga O O O O Ga Ga O O Ga Ga O O O O Ga Ga O O Ga Ga O O O O Ga Ga O O Ga Ga O O O O Ga Ga O O Ga Ga O O O O Ga Ga O O Ga Ga O O O O Ga Ga O O Ga Ga O O O O Ga Ga O O Ga Ga O O O O Ga Ga O O Ga Ga O O O O Ga Ga O O Ga Ga O O O O Ga Ga O O Ga Ga O O O O Ga Ga O O Ga Ga O O O La Cu O O La Cu O O La Cu O O La Cu O O La Cu O O La Cu O O La Cu O O La Cu O O La Cu O O La Cu O O La Cu O O La Cu O O La Cu O O La Cu O O La Cu O O La Cu O O La Cu O O La Cu O", "substrate_atoms": 160, "positions_from_the_learned_potential_A": [[1.52, 1.22, 6.84], [1.52, 4.52, 6.85], [6.08, 5.78, 7.11], [1.52, 2.87, 7.71], [6.08, 2.85, 8.77], [6.08, 11.61, 9.0], [1.52, 5.77, 10.02], [3.04, 2.96, 10.72], [1.52, 4.15, 10.86], [1.52, 1.57, 10.93], [0.0, 2.75, 12.75], [3.04, 0.14, 12.83], [1.52, 1.35, 12.91], [0.0, 4.34, 13.72], [1.52, 4.3, 14.76], [1.52, 1.48, 14.85], [0.0, 1.44, 15.88], [1.52, 4.43, 16.69], [0.0, 5.64, 16.77], [0.0, 3.03, 16.86], [1.52, 4.21, 18.69], [1.52, 1.6, 18.78], [0.0, 2.81, 18.86], [1.52, 5.8, 19.66], [0.0, 5.76, 20.7], [0.0, 2.94, 20.79], [1.52, 2.9, 21.83], [3.04, 0.08, 22.63], [1.52, 1.29, 22.71], [1.52, 4.49, 22.8], [6.06, 5.67, 24.62], [3.06, 3.06, 24.69], [1.51, 4.24, 24.73], [6.04, 1.46, 25.58], [1.53, 1.42, 26.53], [1.51, 4.39, 26.62], [0.03, 4.37, 27.68], [1.5, 1.49, 28.38], [0.09, 2.79, 28.61], [0.04, 0.23, 28.79], [1.52, 7.03, 6.84], [1.52, 10.33, 6.85], [6.08, 11.58, 7.11], [1.52, 8.67, 7.71], [6.08, 8.66, 8.77], [6.08, 5.8, 9.0], [1.52, 11.58, 10.02], [3.04, 8.76, 10.72], [1.52, 9.96, 10.86], [1.52, 7.38, 10.93], [0.0, 8.56, 12.75], [3.04, 5.95, 12.83], [1.52, 7.16, 12.91], [0.0, 10.15, 13.72], [1.52, 10.11, 14.76], [1.52, 7.29, 14.85], [0.0, 7.25, 15.88], [1.52, 10.24, 16.69], [0.0, 11.45, 16.77], [0.0, 8.84, 16.86], [1.52, 10.01, 18.69], [1.52, 7.41, 18.78], [0.0, 8.62, 18.86], [1.52, 11.61, 19.66], [0.0, 11.56, 20.7], [0.0, 8.75, 20.79], [1.52, 8.71, 21.83], [3.04, 5.89, 22.63], [1.52, 7.1, 22.71], [1.52, 10.3, 22.8], [6.07, 11.46, 24.66], [3.05, 8.9, 24.76], [1.52, 10.08, 24.84], [6.04, 7.26, 25.58], [1.53, 7.24, 26.53], [1.51, 10.19, 26.84], [6.07, 10.17, 27.92], [1.5, 7.23, 28.38], [0.04, 8.49, 28.77], [0.1, 5.92, 28.64], [4.56, 1.22, 6.84], [4.56, 4.52, 6.85], [3.04, 5.78, 7.11], [4.56, 2.87, 7.71], [3.04, 2.85, 8.77], [3.04, 11.61, 9.0], [4.56, 5.77, 10.02], [6.08, 2.96, 10.72], [4.56, 4.15, 10.86], [4.56, 1.57, 10.93], [3.04, 2.75, 12.75], [6.08, 0.14, 12.83], [4.56, 1.35, 12.91], [3.04, 4.34, 13.72], [4.56, 4.3, 14.76], [4.56, 1.48, 14.85], [3.04, 1.44, 15.88], [4.56, 4.43, 16.69], [3.04, 5.64, 16.77], [3.04, 3.03, 16.86], [4.56, 4.21, 18.69], [4.56, 1.6, 18.78], [3.04, 2.81, 18.86], [4.56, 5.8, 19.66], [3.04, 5.76, 20.7], [3.04, 2.94, 20.79], [4.56, 2.9, 21.83], [6.08, 0.08, 22.63], [4.56, 1.29, 22.71], [4.56, 4.49, 22.8], [3.06, 5.67, 24.62], [6.06, 3.05, 24.68], [4.56, 4.27, 24.75], [3.09, 1.46, 25.56], [4.55, 1.46, 26.69], [4.57, 4.38, 26.69], [3.01, 4.37, 27.62], [4.61, 1.6, 28.68], [2.95, 2.84, 28.68], [2.99, 0.23, 28.81], [4.56, 7.03, 6.84], [4.56, 10.33, 6.85], [3.04, 11.58, 7.11], [4.56, 8.67, 7.71], [3.04, 8.66, 8.77], [3.04, 5.8, 9.0], [4.56, 11.58, 10.02], [6.08, 8.76, 10.72], [4.56, 9.96, 10.86], [4.56, 7.38, 10.93], [3.04, 8.56, 12.75], [6.08, 5.95, 12.83], [4.56, 7.16, 12.91], [3.04, 10.15, 13.72], [4.56, 10.11, 14.76], [4.56, 7.29, 14.85], [3.04, 7.25, 15.88], [4.56, 10.24, 16.69], [3.04, 11.45, 16.77], [3.04, 8.84, 16.86], [4.56, 10.01, 18.69], [4.56, 7.41, 18.78], [3.04, 8.62, 18.86], [4.56, 11.61, 19.66], [3.04, 11.56, 20.7], [3.04, 8.75, 20.79], [4.56, 8.71, 21.83], [6.08, 5.89, 22.63], [4.56, 7.1, 22.71], [4.56, 10.3, 22.8], [3.05, 11.46, 24.66], [6.07, 8.89, 24.76], [4.56, 10.1, 24.83], [3.09, 7.26, 25.56], [4.55, 7.21, 26.69], [4.56, 10.19, 26.86], [3.04, 10.17, 27.87], [4.62, 7.12, 28.68], [2.98, 8.49, 28.8], [2.95, 5.87, 28.71], [1.58, 0.51, 46.92], [2.77, 10.19, 46.47], [5.96, 0.5, 46.37], [4.23, 8.25, 45.89], [2.79, 10.19, 44.13], [4.17, 0.51, 43.5], [1.11, 10.18, 43.48], [5.5, 10.19, 42.85], [4.08, 0.52, 41.07], [5.43, 10.18, 40.43], [2.39, 0.5, 40.43], [0.7, 8.23, 39.8], [5.3, 10.2, 38.0], [0.57, 0.5, 37.36], [3.61, 10.18, 37.36], [1.92, 10.17, 36.73], [0.48, 0.54, 34.96], [1.79, 10.17, 34.35], [4.87, 0.52, 34.35], [3.16, 8.23, 33.77], [1.68, 10.18, 32.0], [3.09, 0.41, 31.36], [6.03, 10.17, 31.54], [4.34, 10.16, 31.04], [1.58, 8.25, 46.92], [2.77, 6.31, 46.47], [5.96, 8.25, 46.37], [4.23, 4.38, 45.89], [2.79, 6.31, 44.13], [4.17, 8.25, 43.5], [1.11, 6.31, 43.48], [5.5, 6.32, 42.85], [4.08, 8.26, 41.07], [5.43, 6.31, 40.43], [2.39, 8.25, 40.43], [0.7, 4.36, 39.8], [5.3, 6.33, 38.0], [0.57, 8.25, 37.36], [3.61, 6.31, 37.36], [1.92, 6.29, 36.73], [0.48, 8.2, 34.96], [1.85, 6.27, 34.26], [4.87, 8.21, 34.34], [3.26, 4.37, 33.52], [1.8, 6.18, 31.85], [3.07, 8.31, 31.36], [0.1, 6.4, 31.3], [4.52, 6.61, 30.63], [1.58, 4.38, 46.92], [2.77, 2.44, 46.47], [5.96, 4.38, 46.37], [4.23, 0.51, 45.89], [2.79, 2.44, 44.13], [4.17, 4.38, 43.5], [1.11, 2.44, 43.48], [5.5, 2.45, 42.85], [4.08, 4.39, 41.07], [5.43, 2.44, 40.43], [2.39, 4.38, 40.43], [0.7, 0.49, 39.8], [5.3, 2.45, 38.0], [0.57, 4.37, 37.36], [3.61, 2.44, 37.36], [1.92, 2.42, 36.73], [0.49, 4.37, 34.94], [1.85, 2.46, 34.26], [4.92, 4.37, 34.22], [3.16, 0.5, 33.78], [1.81, 2.55, 31.85], [3.2, 4.37, 31.07], [0.1, 2.34, 31.3], [4.52, 2.13, 30.62]], "relaxed_positions_A": [[1.52, 1.22, 6.84], [1.52, 4.52, 6.85], [6.08, 5.78, 7.11], [1.52, 2.87, 7.71], [6.08, 2.85, 8.77], [6.08, 11.61, 9.0], [1.52, 5.77, 10.02], [3.04, 2.96, 10.72], [1.52, 4.15, 10.86], [1.52, 1.57, 10.93], [0.0, 2.75, 12.75], [3.04, 0.14, 12.83], [1.52, 1.35, 12.91], [0.0, 4.34, 13.72], [1.52, 4.3, 14.76], [1.52, 1.48, 14.85], [0.0, 1.44, 15.88], [1.52, 4.43, 16.69], [0.0, 5.64, 16.77], [0.0, 3.03, 16.86], [1.52, 4.21, 18.69], [1.52, 1.6, 18.78], [0.0, 2.81, 18.86], [1.52, 5.8, 19.66], [0.0, 5.76, 20.7], [0.0, 2.94, 20.79], [1.52, 2.9, 21.83], [3.04, 0.08, 22.63], [1.52, 1.29, 22.71], [1.52, 4.49, 22.8], [6.06, 5.67, 24.61], [3.05, 3.05, 24.67], [1.52, 4.24, 24.73], [6.04, 1.46, 25.59], [1.53, 1.43, 26.53], [1.51, 4.38, 26.6], [0.02, 4.36, 27.67], [1.51, 1.48, 28.38], [0.09, 2.79, 28.57], [0.04, 0.23, 28.74], [1.52, 7.03, 6.84], [1.52, 10.33, 6.85], [6.08, 11.58, 7.11], [1.52, 8.67, 7.71], [6.08, 8.66, 8.77], [6.08, 5.8, 9.0], [1.52, 11.58, 10.02], [3.04, 8.76, 10.72], [1.52, 9.96, 10.86], [1.52, 7.38, 10.93], [0.0, 8.56, 12.75], [3.04, 5.95, 12.83], [1.52, 7.16, 12.91], [0.0, 10.15, 13.72], [1.52, 10.11, 14.76], [1.52, 7.29, 14.85], [0.0, 7.25, 15.88], [1.52, 10.24, 16.69], [0.0, 11.45, 16.77], [0.0, 8.84, 16.86], [1.52, 10.01, 18.69], [1.52, 7.41, 18.78], [0.0, 8.62, 18.86], [1.52, 11.61, 19.66], [0.0, 11.56, 20.7], [0.0, 8.75, 20.79], [1.52, 8.71, 21.83], [3.04, 5.89, 22.63], [1.52, 7.1, 22.71], [1.52, 10.3, 22.8], [6.07, 11.47, 24.65], [3.05, 8.89, 24.75], [1.52, 10.08, 24.85], [6.04, 7.26, 25.59], [1.53, 7.24, 26.53], [1.52, 10.18, 26.82], [6.07, 10.17, 27.91], [1.51, 7.23, 28.38], [0.04, 8.48, 28.73], [0.09, 5.93, 28.61], [4.56, 1.22, 6.84], [4.56, 4.52, 6.85], [3.04, 5.78, 7.11], [4.56, 2.87, 7.71], [3.04, 2.85, 8.77], [3.04, 11.61, 9.0], [4.56, 5.77, 10.02], [6.08, 2.96, 10.72], [4.56, 4.15, 10.86], [4.56, 1.57, 10.93], [3.04, 2.75, 12.75], [6.08, 0.14, 12.83], [4.56, 1.35, 12.91], [3.04, 4.34, 13.72], [4.56, 4.3, 14.76], [4.56, 1.48, 14.85], [3.04, 1.44, 15.88], [4.56, 4.43, 16.69], [3.04, 5.64, 16.77], [3.04, 3.03, 16.86], [4.56, 4.21, 18.69], [4.56, 1.6, 18.78], [3.04, 2.81, 18.86], [4.56, 5.8, 19.66], [3.04, 5.76, 20.7], [3.04, 2.94, 20.79], [4.56, 2.9, 21.83], [6.08, 0.08, 22.63], [4.56, 1.29, 22.71], [4.56, 4.49, 22.8], [3.06, 5.67, 24.61], [6.06, 3.04, 24.67], [4.56, 4.27, 24.76], [3.08, 1.46, 25.57], [4.55, 1.46, 26.68], [4.56, 4.38, 26.68], [3.01, 4.36, 27.63], [4.61, 1.6, 28.7], [2.95, 2.83, 28.66], [2.98, 0.23, 28.8], [4.56, 7.03, 6.84], [4.56, 10.33, 6.85], [3.04, 11.58, 7.11], [4.56, 8.67, 7.71], [3.04, 8.66, 8.77], [3.04, 5.8, 9.0], [4.56, 11.58, 10.02], [6.08, 8.76, 10.72], [4.56, 9.96, 10.86], [4.56, 7.38, 10.93], [3.04, 8.56, 12.75], [6.08, 5.95, 12.83], [4.56, 7.16, 12.91], [3.04, 10.15, 13.72], [4.56, 10.11, 14.76], [4.56, 7.29, 14.85], [3.04, 7.25, 15.88], [4.56, 10.24, 16.69], [3.04, 11.45, 16.77], [3.04, 8.84, 16.86], [4.56, 10.01, 18.69], [4.56, 7.41, 18.78], [3.04, 8.62, 18.86], [4.56, 11.61, 19.66], [3.04, 11.56, 20.7], [3.04, 8.75, 20.79], [4.56, 8.71, 21.83], [6.08, 5.89, 22.63], [4.56, 7.1, 22.71], [4.56, 10.3, 22.8], [3.05, 11.47, 24.65], [6.06, 8.89, 24.76], [4.56, 10.09, 24.85], [3.08, 7.26, 25.57], [4.55, 7.21, 26.69], [4.55, 10.19, 26.84], [3.03, 10.17, 27.88], [4.61, 7.12, 28.7], [2.98, 8.49, 28.79], [2.95, 5.88, 28.69], [1.58, 0.51, 46.97], [2.77, 10.19, 46.51], [5.96, 0.51, 46.41], [4.23, 8.25, 45.93], [2.79, 10.19, 44.17], [4.17, 0.51, 43.54], [1.11, 10.19, 43.52], [5.5, 10.19, 42.89], [4.08, 0.52, 41.11], [5.44, 10.18, 40.47], [2.39, 0.51, 40.47], [0.7, 8.23, 39.84], [5.3, 10.2, 38.04], [0.58, 0.5, 37.41], [3.61, 10.18, 37.4], [1.92, 10.17, 36.77], [0.48, 0.54, 34.97], [1.78, 10.17, 34.38], [4.87, 0.52, 34.37], [3.17, 8.23, 33.78], [1.68, 10.18, 31.99], [3.1, 0.41, 31.4], [6.04, 10.17, 31.52], [4.35, 10.17, 31.0], [1.58, 8.26, 46.97], [2.77, 6.32, 46.51], [5.96, 8.25, 46.41], [4.23, 4.38, 45.93], [2.79, 6.32, 44.17], [4.17, 8.25, 43.54], [1.11, 6.31, 43.52], [5.5, 6.32, 42.89], [4.08, 8.26, 41.11], [5.44, 6.31, 40.47], [2.39, 8.25, 40.47], [0.7, 4.36, 39.84], [5.3, 6.33, 38.04], [0.58, 8.25, 37.41], [3.61, 6.31, 37.4], [1.92, 6.3, 36.77], [0.47, 8.19, 34.97], [1.85, 6.28, 34.31], [4.87, 8.21, 34.37], [3.27, 4.37, 33.54], [1.81, 6.19, 31.86], [3.09, 8.32, 31.4], [0.12, 6.4, 31.28], [4.53, 6.62, 30.62], [1.58, 4.38, 46.97], [2.77, 2.44, 46.51], [5.96, 4.38, 46.41], [4.23, 0.51, 45.93], [2.79, 2.44, 44.17], [4.17, 4.38, 43.54], [1.11, 2.44, 43.52], [5.5, 2.45, 42.89], [4.08, 4.39, 41.11], [5.44, 2.44, 40.47], [2.39, 4.38, 40.47], [0.7, 0.49, 39.84], [5.3, 2.46, 38.04], [0.58, 4.38, 37.41], [3.61, 2.44, 37.4], [1.92, 2.42, 36.77], [0.5, 4.37, 34.95], [1.85, 2.46, 34.31], [4.93, 4.37, 34.23], [3.17, 0.5, 33.79], [1.81, 2.54, 31.85], [3.19, 4.37, 31.14], [0.12, 2.33, 31.28], [4.53, 2.13, 30.61]], "largest_force_eV_per_A": 0.047}, "run_times": ["structure search with the learned potential PET-MAD and D3 (232 atoms): 551 s on 16 vCPUs (AMD EPYC).", "r²SCAN+rVV10 potentials and edges of a bulk crystal in our DFT code, 2 runs (4 to 10 atoms): 6 to 9 s each on 16 vCPUs (AMD EPYC, Intel Xeon).", "HSE06 band edges of a bulk crystal in our DFT code, 2 runs (4 to 10 atoms): 7 to 10 s each on 16 vCPUs (AMD EPYC).", "r²SCAN+rVV10 relaxation of a slab in our DFT code, 3 runs (72 to 232 atoms): 144 to 1,713 s each on 16 vCPUs (AMD EPYC, Intel Xeon).", "r²SCAN+rVV10 single point of a slab in our DFT code, 3 runs (72 to 232 atoms): 55 to 547 s each on 16 vCPUs (AMD EPYC, Intel Xeon)."]}